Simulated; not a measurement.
{"formula": "LuAg(SO4)2", "space_group": "P2_1/m", "property": "orbital make-up of the electronic states", "method": {"name": "r²SCAN, with Löwdin's projections of the states", "program": "our DFT code", "known_error": "In our tests on 61 crystals, our DFT code and VASP agreed within 0.05 eV on a centre and 1 point on a share nine times in ten, but another choice of orbitals often changes a share by 10 to 60% of itself, and typically moves a centre by 0.1 eV, or by 0.3 for an early metal's d and 0.7 for a metal's p."}, "notes": ["Our DFT code projects the states on free atoms' orbitals, made orthogonal by Löwdin's method, and our own script averages over energy, so counts and shares are approximate.", "A shell's centre is the mean energy of the middle 80% of its filled states, over all its element's atoms, and its marks are the means around their 10% and 90% points. Its count includes its share of the bonds, so a formally empty shell has one too.", "What a shell has below the lowest energy that is counted, as in the 2s bands of N, O and F, is left out, so its count can be short.", "Energies are from the valence-band top, and states are counted down to −12 eV. A shell may have gaps between its marks, so its centre is a mean and needn't be a level. Weight in a distant band can pull a mark far out, and the centre too.", "The shares of the highest filled and the lowest empty state are means over any states that are degenerate with them. Those within 0.3 eV can differ, since a flatter band nearby can outweigh that state.", "The d shell of Lu is wide enough to take in part of the neighbours' states, so its weight in the filled states can be too high.", "r²SCAN puts Lu's filled 4f levels too high, so their centre is too shallow.", "These states are calculated without spin–orbit coupling, which would split Lu 4f.", "The remaining notes are on the crystal's structure and ground state.", "r²SCAN puts Cu's and Ag's filled d levels too high, so such a compound's gap is typically 0.8 to 1.5 eV too narrow, and can close."], "caution": "Some of these results are doubtful; see the notes after them.", "structure": {"cell": {"a": 4.694, "b": 6.719, "c": 10.051, "beta": 96.07}, "sites": [["Ag", "2e", 0.1215, 0.25, 0.376], ["Lu", "2e", 0.1426, 0.25, 0.8341], ["S", "2e", 0.6334, 0.25, 0.0719], ["S", "2e", 0.6635, 0.25, 0.6167], ["O", "2e", 0.3167, 0.25, 0.0544], ["O", "2e", 0.3634, 0.25, 0.6491], ["O", "2e", 0.6664, 0.25, 0.472], ["O", "2e", 0.7246, 0.25, 0.9336], ["O", "4f", 0.1793, 0.5769, 0.3169], ["O", "4f", 0.2572, 0.5725, 0.8543]], "relaxed_in": "r²SCAN", "starting_structure": "a guess, made by putting other elements into another crystal's structure, and relaxing or resizing it with learned potentials"}, "values": {"filled_shells": {"Ag 4d": {"electrons_per_atom": 9.9, "centre_eV": -1.06, "lower_mark_eV": -2.6, "upper_mark_eV": -0.4}, "Lu 5d": {"electrons_per_atom": 1.2, "centre_eV": -5.59, "lower_mark_eV": -9.4, "upper_mark_eV": -2.4}, "Lu 4f": {"electrons_per_atom": 14.0, "centre_eV": -3.45, "lower_mark_eV": -3.8, "upper_mark_eV": -3.2}, "S 3p": {"electrons_per_atom": 1.2, "centre_eV": -7.66, "lower_mark_eV": -8.3, "upper_mark_eV": -5.3}, "O 2p": {"electrons_per_atom": 4.9, "centre_eV": -4.37, "lower_mark_eV": -8.3, "upper_mark_eV": -1.9}}, "shares_within_0.3_eV_of_the_valence_band_top_percent": {"Ag 4d": 71, "O 2p": 25, "the rest": 4}, "shares_within_0.3_eV_of_the_conduction_band_bottom_percent": {"O 2p": 4, "Lu 5d": 1, "Ag 4d": 1, "the rest": 94}, "shares_of_the_highest_filled_state_percent": {"Ag 4d": 68, "O 2p": 29, "the rest": 3}, "shares_of_the_lowest_empty_state_percent": {"O 2p": 2, "Lu 5d": 1, "Ag 4d": 1, "the rest": 96}}, "ground_state": {"method": "r²SCAN", "program": "our DFT code", "energy_above_hull_meV_per_atom": 0, "magnetic_order": "none"}, "notes_on_the_results": {"notes": ["The rest of the states lies in shells that aren't named, such as most elements' outer s, or in no orbital, as between the atoms. At the conduction-band bottom it is so large that the named shells are a poor description. Most metals' empty p shells aren't projected on, so their neighbours' counts and shares take in part of that weight."]}, "run_times": {"this_property": ["Our DFT code, r²SCAN single point with density of states (24 atoms, 72 k-points, 648-point k-mesh for the density of states): 47 s on 16 vCPUs (Intel Xeon)."]}}